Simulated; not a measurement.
{"reaction": "WH2F4 + AlH3 → WH3F3 + AlH2F", "what": "Exchange of ligands in the gas: F on W changes places with H on the Al of AlH3.", "about": "One reaction of two uncharged molecules in the gas. The first is a precursor for atomic layer or chemical vapour deposition, a fragment of one or the product of its earlier exchanges, and the other a co-reactant, etchant, by-product or radical that it may meet. Such reactions run where doses overlap, and are only analogues of those on a surface. The reaction was listed by rule, so the same pair may react faster in another way, and its molecules may never have been made. Each is taken as a monomer, though some, such as BH3 and many of Al's, dimerise. Formulas show which atoms are joined, and no multiple bonds.", "method": {"program": "PySCF 2.15.1, in Gaussian basis sets with density fitting. Elements beyond Kr have scalar-relativistic core potentials, and lighter ones no relativity.", "search": "The learned potential OrbMol-v2 searched each molecule's shapes, conformers and spins. It sought the path from random guesses with the bonds half made, and by drawing the free molecules together, and followed each saddle down on both sides. Isomers of one complex are taken to interconvert freely.", "structures": "The lowest few forms of each molecule and the lowest path's saddles were relaxed in ωB97X-D3(BJ), in def2-TZVP with def2-SVP on C and H. So were that path's intermediates, and the reactants' complex and the deepest one where the potential binds them by over 34 kJ/mol, in one whole spin. That functional also gave the harmonic vibrations (by finite differences), the dipoles, the Mayer bond orders and the Hirshfeld charges, whose free atoms are spherical, spin-restricted Hartree–Fock ones.", "energies": "Single points on those structures in def2-TZVPD, with no counterpoise correction. ωB97M-V is the main method, and each molecule has the spin that is lowest in it. Open shells are unrestricted, and so is a singlet saddle, pair's complex or molecule with a partly filled d shell, where ωB97X-D3(BJ) finds that lower. Those states were tested for stability only in that functional, from which the others start. The d⁰ molecules of Cr, Ru and Os were tested too, unless a doubt says otherwise, but are taken as open shells only where all four functionals prefer that by 8 kJ/mol or more, since exact exchange favours it. Other singlet molecules are restricted and untested. r²SCAN has no exact exchange, and usually puts barriers too low. Spin–orbit coupling is left out, but for the levels of free O, OH and halogen atoms, which are from separate first-order PBE0 runs in our DFT code.", "CCSD(T)": "On restricted Hartree–Fock orbitals with a frozen core, in def2-TZVPP, plus MP2's change on going to def2-QZVPP. It isn't extrapolated to a complete basis. Transition metals' outer s and p shells, and the d shells of Ga to Br and In to I, are correlated in these valence bases with no counterpoise correction, which overbinds their saddles and complexes (by up to 26 kJ/mol, or 39%, in a few tests in MP2).", "thermal_terms": "Ideal gases at 1 bar, of rigid rotors with unscaled harmonic vibrations, each in one conformer. The entropy of modes under about 100 cm⁻¹ is damped by Grimme's formula. All the methods share these terms.", "rates": "Transition-state theory from the free reactants over each saddle, with Eckart's tunnelling. That is in series with their meeting, as hard spheres 5 Å across, and with the products' parting, by detailed balance with such a meeting (or for a single product, with its falling apart at kT/h). They're forward rates, in the limit of high pressure, with any complex in a steady state. An error of 10 kJ/mol changes one eightfold at 300 °C. The shared entropies' error can be tenfold too, and isn't in the spread.", "starts": "The second search also started from like pairs' saddles."}, "known_errors": ["Against measurements on small molecules, ωB97M-V missed three of our five marks. Its reaction enthalpies are off by 7 kJ/mol on average (8%) in 27 cases with no transition metal, which passed, and by 20 (24%) in 14 with one, which missed. Its 16 rates of abstraction are off threefold on average, which passed. Its 12 other rates are off twentyfold, and their changes between like cases by 106%, which missed. The worst are its only two of transition metals: Ti(NMe2)4 with NH3 is ten million times too slow, for no known reason, and Fe(CO)4 with H2, which changes spin, 20,000 times too fast. Its 20 activation energies are off by 7 kJ/mol (42%), which missed. In that order CCSD(T), which lacks that Ti case, is off by 6%, 16%, elevenfold, eightfold and 21%. Four more cases have no calculated rate. Nearly all the rates are of silanes and germanes, and none is of Mo, W, Ru, Rh or Ir, nor of an exchange between centres, a silylation, an addition to an oxo or a transfer of O.", "In 47 random cases with a rate, most of them small, a separate search from other random starts gave one over ten times higher in 1 (2%), by 300,000 times, and over ten times lower in 2.", "DFT refines only the potential's lowest saddle for a stage, unless that fails. "], "molecules": {"WH2F4": {"spin": "singlet", "reacting_bonds": ["W–F 1.86 Å, order 1.04"], "charges_e": ["W +0.83"], "dipole_D": 0.91, "symmetry_number": 2}, "AlH3": {"spin": "singlet", "reacting_bonds": ["Al–H 1.59 Å, order 0.95"], "charges_e": ["Al +0.49"], "dipole_D": 0.0, "symmetry_number": 6}, "WH3F3": {"spin": "singlet", "reacting_bonds": ["W–H 1.72 Å, order 0.82"], "charges_e": ["W +0.69"], "dipole_D": 1.42, "symmetry_number": 1}, "AlH2F": {"spin": "singlet", "reacting_bonds": ["Al–F 1.66 Å, order 1.08"], "charges_e": ["Al +0.61"], "dipole_D": 1.37, "symmetry_number": 2}}, "reaction_enthalpy_at_298_K_kJ_mol": {"ωB97M-V": -106.5, "PW6B95-D3(BJ)": -99.6, "PBE0-D3(BJ)": -98.5, "r²SCAN-D4": -84.5, "CCSD(T)": -114.9, "range": "30.4 kJ/mol, 30% of their mean size", "signs": "agree"}, "of_which_zero_point_kJ_mol": 2.4, "reaction_entropy_at_298_K_J_mol_K": 27.8, "ωB97M-V_reaction_free_energy_at_1_bar_kJ_mol": {"100 °C": -116.9, "200 °C": -119.7, "300 °C": -122.4, "400 °C": -125.2}, "paths": [{"whole_spin": "singlet", "tries": 130, "path": "The lowest that one search found. A lower one may exist.", "another_search": "Those tries were in two searches, and the other's path is 0.1 powers of ten slower at 300 °C in ωB97M-V.", "stages": [{"no_barrier": "On the potential the free reactants can fall together into the products' complex with no barrier. ωB97X-D3(BJ) single points at 21 places on that approach, from +10 to -192 kJ/mol over those molecules in their lowest spins, show none over 4 kJ/mol, though one between two of them wouldn't show, and that functional and basis tend to bind more than ωB97M-V does."}], "lowest_complexes_found": [{"what": "the products' complex", "enthalpy_over_the_free_reactants_at_298_K_kJ_mol": {"ωB97M-V": -277.7, "PW6B95-D3(BJ)": -265.1, "PBE0-D3(BJ)": -257.7, "r²SCAN-D4": -254.8, "range": "22.9 kJ/mol, 9% of their mean size", "signs": "agree"}, "entropy_at_298_K_J_mol_K": -155.0, "parting": ["W–F 2.15 Å, order 0.31", "Al–H 4.25 Å, order 0.00"], "forming": ["W–H 1.68 Å, order 0.93", "Al–F 1.81 Å, order 0.62"], "other_bonds_between_the_two": ["F–Al 1.81 Å, order 0.62"], "charge_on_the_first_reactants_atoms_e": -0.06}, {"what": "the reactants' complex", "enthalpy_over_the_free_reactants_at_298_K_kJ_mol": {"ωB97M-V": -106.9, "PW6B95-D3(BJ)": -115.9, "PBE0-D3(BJ)": -118.1, "r²SCAN-D4": -121.7, "range": "14.8 kJ/mol, 13% of their mean size", "signs": "agree"}, "entropy_at_298_K_J_mol_K": -147.3, "parting": ["W–F 1.84 Å, order 1.07", "Al–H 1.73 Å, order 0.41"], "forming": ["W–H 1.83 Å, order 0.51", "Al–F 3.00 Å, order 0.00"], "other_bonds_between_the_two": ["W–Al 2.81 Å, order 0.38", "H–Al 1.79 Å, order 0.30"], "charge_on_the_first_reactants_atoms_e": -0.09}]}], "rates": {"no_saddle": "The methods enter only by the reaction's free energy, so their agreement says nothing of the rate's error.", "°C": [100, 200, 300, 400], "log10_rate_constant_cm3_per_molecule_and_s": {"hard spheres": [-9.4, -9.3, -9.3, -9.2]}, "ωB97M-V_log10_chance_per_collision": [0.0, 0.0, 0.0, 0.0], "ωB97M-V_limited_at_300_°C_by": "the reactants' meeting, so this is only a ceiling, and the need to line up can make the real rate far lower"}, "doubts": ["Some of these results are doubtful; see the notes after them."], "notes_on_the_results": {"doubts": ["At 100 °C and 1 bar a complex's free energy in ωB97M-V is 103 kJ/mol under both the free reactants' and the products'. So once collisions have cooled it the pair can be held there, and the products may come far more slowly than this rate, which counts only free reactants."]}, "run_times": ["search over shapes, conformers and spins, with the learned potential OrbMol-v2, 4 runs (4 to 7 atoms): 10 to 19 s each on 4 vCPUs (AMD EPYC, Intel Xeon).", "ωB97X-D3(BJ) relaxations and vibrations, and single points in four functionals, in PySCF, 4 runs (7 atoms): 117 to 595 s each on 8 vCPUs (AMD EPYC).", "search for forms with the ligands in other places, with the learned potential OrbMol-v2, 2 runs (7 atoms): 33 to 34 s each on 4 vCPUs (Intel Xeon).", "ωB97X-D3(BJ) relaxations and vibrations, and single points in four functionals, in PySCF, 2 runs (4 atoms): 15 to 22 s each on 4 vCPUs (AMD EPYC).", "search for a reaction's path, with the learned potential OrbMol-v2, 2 runs (11 atoms): 218 to 231 s each on 16 vCPUs (AMD EPYC, Intel Xeon).", "ωB97X-D3(BJ) single points along a path, and a saddle search from its top, in PySCF (11 atoms): 2,417 s on 8 vCPUs (AMD EPYC).", "ωB97X-D3(BJ) relaxation of a complex, its vibrations, and single points in four functionals, in PySCF, 4 runs (11 atoms): 409 to 772 s each on 8 vCPUs (AMD EPYC).", "CCSD(T) in a triple-zeta basis, and MP2 in that and a quadruple-zeta one, in PySCF (11 atoms): 1,385 s on 16 vCPUs (AMD EPYC).", "ωB97X-D3(BJ) single points along a path, in PySCF (11 atoms): 242 s on 8 vCPUs (AMD EPYC).", "CCSD(T) in a triple-zeta basis, and MP2 in that and a quadruple-zeta one, in PySCF, 2 runs (7 atoms): 212 to 315 s each on 8 vCPUs (AMD EPYC).", "CCSD(T) in a triple-zeta basis, and MP2 in that and a quadruple-zeta one, in PySCF, 2 runs (4 atoms): 7 to 49 s each on 4 vCPUs (AMD EPYC)."]}